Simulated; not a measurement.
{"property": "segregation of a dopant, solute or vacancy to a planar fault", "host": "Ti", "host_structure": "hcp", "fault": "top of the slip by 1/3[-1 2 -1 0] on (1 0 -1 0)", "guest": "Sn on a site of Ti", "series": ["Guests on sites of Ti at the top of the slip by 1/3[-1 2 -1 0] on (1 0 -1 0) in hcp Ti"], "definition": "A negative one means that the fault binds the guest. The crystal has slipped by 0.35 of the vector, where its energy is highest, so a negative one lowers the barrier to slip.", "method": "r²SCAN, with plane waves and PAW, in a fixed periodic cell of 144 sites, in which the faults lie 23 Å apart and the guest 11.0 Å from its images. The learned potential PET-MAD, which knows no charge, relaxed 15 starts, with the guest or its neighbours pushed off each site. r²SCAN relaxed every atom, from each ideal site, keeping each start's symmetry, with each atomic plane's centre held sideways. The plane waves faded out smoothly about a cutoff of 360 eV, with Gaussian smearing of 0.2 eV, and energies are taken to zero width. It was relaxed on 3×3×1 k-points, and its energy is on 6×6×2. The DFT code's search for lower electronic states ran on each final structure, on the coarser mesh, and included magnetic ones. PBEsol and RPBE repeated the main sites as single points on r²SCAN's structures, at 330 and 330 eV. The structures were scaled by 0.989 for PBEsol and 1.011 for RPBE, which brings the pure host to that functional's own volume. There is no spin–orbit coupling, and no vibration or temperature. Neighbours are listed out to 3.51 Å, or to 1.22 times the nearest one's distance if that is more.", "known_errors": "These segregation energies haven't been checked against measurements. Wider or longer cells, or denser k-meshes, moved the energies of ten substitutional solutes in nonmagnetic elemental metals by 0.005 eV (5%) on average, and at most by 0.02. Larger cells weren't tried in compounds. A search with three times the starts and no symmetry changed one of 13 cases drawn at random, none of them an interstitial, by over 0.01 eV. That was Ni in TiN, by 0.06, which can leave its site in several directions. A metal's expansion is an estimate, corrected by the finer mesh's stress and a guessed stiffness, and can differ by 0.05 Å from its relaxed structure's.", "doubts": ["Some of these results are doubtful; see the notes after them."], "segregation_energy_on_the_site_nearest_the_fault's_middle_eV": {"PBEsol": 0.001, "RPBE": -0.026}, "lowest_site_near_the_fault": {"height_ang": -1.85, "segregation_energy_eV": {"PBEsol": -0.195, "RPBE": -0.242}}, "clean_fault_r2SCAN": {"energy_mJ_per_m2": 294, "expansion_along_the_normal_ang": 0.18, "volume_for_each_site_ang3": 17.45}, "perfect_crystal_r2SCAN": {"space_group": "P6_3/mmc (194)", "unstrained_cell_to_which_the_indices_refer": {"a_ang": 2.936, "b_ang": 2.936, "c_ang": 4.639, "alpha": 90.0, "beta": 90.0, "gamma": 120.0}, "bulk_modulus_at_fixed_shape_and_sites_GPa": 117}, "structures_r2SCAN": {"about": "The atoms are those nearest the guest, in Å from it, with z along the fault's normal.", "cell_ang": [[5.872, -9.278, 0.0], [5.872, 9.278, 0.0], [0.44, 0.0, 23.067]], "at_a_height_of_-0.81_ang": ["Sn 0.000 0.000 0.000", "Ti 0.494 0.000 2.780", "Ti -2.982 0.000 -0.028", "Ti 1.508 2.340 -1.105", "Ti 1.508 -2.340 -1.105", "Ti -1.443 2.385 -1.137", "Ti -1.443 -2.385 -1.137", "Ti -1.413 0.000 -2.660", "Ti -1.014 2.380 1.563", "Ti -1.014 -2.380 1.563", "Ti 3.059 0.000 0.079", "Ti 1.496 0.000 -2.672", "Ti 1.960 2.313 1.626", "Ti 1.960 -2.313 1.626", "Ti -2.458 0.000 2.662", "Ti 0.028 2.349 -3.600", "Ti 0.028 -2.349 -3.600", "Ti 3.417 0.000 2.713", "Ti 0.013 4.620 -0.087", "Ti 0.013 -4.620 -0.087", "Ti 0.469 2.329 4.193", "Ti 0.469 -2.329 4.193", "Ti -3.910 -2.311 1.620", "Ti -3.910 2.311 1.620", "Ti -4.365 -2.320 -1.050", "Ti -4.365 2.320 -1.050", "Ti -4.366 0.000 -2.645", "Ti 4.399 0.000 -2.668", "Ti -2.888 -2.315 -3.584", "Ti -2.888 2.315 -3.584"], "at_the_reference": ["Sn 0.000 0.000 0.000", "Ti 0.001 -2.353 -1.689", "Ti 0.001 2.353 -1.689", "Ti -1.472 -2.356 0.868", "Ti -1.472 2.356 0.868", "Ti 1.473 -2.355 0.867", "Ti 1.473 2.355 0.867", "Ti -2.946 0.000 -0.034", "Ti 1.449 0.000 2.566", "Ti -1.448 0.000 2.567", "Ti 2.947 0.000 -0.035", "Ti -1.495 0.000 -2.550", "Ti 1.497 0.000 -2.550", "Ti -2.973 -2.345 -1.711", "Ti -2.973 2.345 -1.711", "Ti 2.975 -2.346 -1.711", "Ti 2.975 2.346 -1.711", "Ti 0.001 -2.351 3.457", "Ti 0.001 2.351 3.457", "Ti 0.001 4.620 -0.011", "Ti 0.001 -4.620 -0.011", "Ti -1.470 -2.320 -4.223", "Ti -1.470 2.320 -4.223", "Ti 1.471 -2.320 -4.222", "Ti 1.471 2.320 -4.222", "Ti 4.401 -2.319 0.848", "Ti 4.401 2.319 0.848", "Ti -2.924 -2.323 3.408", "Ti -2.924 2.323 3.408", "Ti 2.925 -2.323 3.408"]}, "notes_on_the_results": {"doubts": ["r²SCAN gave the host's atoms moments of up to 0.63 μB, though it isn't a magnet, and magnetised the fault even without a guest. It tends to overstate metals' magnetism."]}, "run_times": ["r²SCAN relaxation of the perfect crystal, in the DFT code (2 atoms): 17 s on 8 vCPUs (AMD EPYC).", "r²SCAN single points of the perfect crystal, in the DFT code (18 atoms): 259 s on 8 vCPUs (AMD EPYC).", "r²SCAN relaxations and single points along a slip, in the DFT code, 2 runs (18 atoms): 1,032 to 3,156 s each on 16 vCPUs (AMD EPYC).", "a search of a guest's sites and forms on the learned potential PET-MAD (144 atoms): 38 s on 16 vCPUs (AMD EPYC).", "r²SCAN runs of the wide cell without a guest, in the DFT code, 2 runs (144 atoms): 153 to 595 s each on 16 vCPUs (AMD EPYC, Intel Xeon 6975P-C).", "r²SCAN relaxation and single point of a guest at one site, in the DFT code, 5 runs (144 atoms): 5,231 to 15,522 s each on 32 vCPUs (AMD EPYC, Intel Xeon).", "PBEsol search for the perfect crystal's volume, in the DFT code (2 atoms): 5 s on 8 vCPUs (AMD EPYC).", "PBEsol single points on r²SCAN's structures, in the DFT code, 3 runs (144 atoms): 1,350 to 2,552 s each on 16 vCPUs (Intel Xeon).", "RPBE search for the perfect crystal's volume, in the DFT code (2 atoms): 7 s on 8 vCPUs (AMD EPYC).", "RPBE single points on r²SCAN's structures, in the DFT code, 3 runs (144 atoms): 1,709 to 2,166 s each on 16 vCPUs (AMD EPYC 9755, Intel Xeon)."]}